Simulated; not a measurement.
{"reaction": "Ti(N(CH3)2)4 + Si2H6 → Ti(N(CH3)2)3(SiH3) + SiH3N(CH3)2", "what": "Silylation in the gas: N(CH3)2 on Ti changes places with SiH3 on the Si of Si2H6.", "about": "One reaction of two uncharged molecules in the gas. The first is a precursor for atomic layer or chemical vapour deposition, a fragment of one or the product of its earlier exchanges, and the other a co-reactant, etchant, by-product or radical that it may meet. Such reactions run where doses overlap, and are only analogues of those on a surface. The reaction was listed by rule, so the same pair may react faster in another way, and its molecules may never have been made. Each is taken as a monomer, though some, such as BH3 and many of Al's, dimerise. Formulas show which atoms are joined, and no multiple bonds.", "method": {"program": "PySCF 2.15.1, in Gaussian basis sets with density fitting. Elements beyond Kr have scalar-relativistic core potentials, and lighter ones no relativity.", "search": "The learned potential OrbMol-v2 searched each molecule's shapes, conformers and spins. It sought the path from random guesses with the bonds half made, and by drawing the free molecules together, and followed each saddle down on both sides. Isomers of one complex are taken to interconvert freely.", "structures": "The lowest few forms of each molecule and the lowest path's saddles were relaxed in ωB97X-D3(BJ), in def2-TZVP with def2-SVP on C and H. So were that path's intermediates, and the reactants' complex and the deepest one where the potential binds them by over 34 kJ/mol, in one whole spin. That functional also gave the harmonic vibrations (by finite differences), the dipoles, the Mayer bond orders and the Hirshfeld charges, whose free atoms are spherical, spin-restricted Hartree–Fock ones.", "energies": "Single points on those structures in def2-TZVPD, with no counterpoise correction. ωB97M-V is the main method, and each molecule has the spin that is lowest in it. Open shells are unrestricted, and so is a singlet saddle, pair's complex or molecule with a partly filled d shell, where ωB97X-D3(BJ) finds that lower. Those states were tested for stability only in that functional, from which the others start. The d⁰ molecules of Cr, Ru and Os were tested too, unless a doubt says otherwise, but are taken as open shells only where all four functionals prefer that by 8 kJ/mol or more, since exact exchange favours it. Other singlet molecules are restricted and untested. r²SCAN has no exact exchange, and usually puts barriers too low. Spin–orbit coupling is left out, but for the levels of free O, OH and halogen atoms, which are from separate first-order PBE0 runs in our DFT code.", "thermal_terms": "Ideal gases at 1 bar, of rigid rotors with unscaled harmonic vibrations, each in one conformer. The entropy of modes under about 100 cm⁻¹ is damped by Grimme's formula. All the methods share these terms.", "rates": "Transition-state theory from the free reactants over each saddle, with Eckart's tunnelling. That is in series with their meeting, as hard spheres 5 Å across, and with the products' parting, by detailed balance with such a meeting (or for a single product, with its falling apart at kT/h). They're forward rates, in the limit of high pressure, with any complex in a steady state. An error of 10 kJ/mol changes one eightfold at 300 °C. The shared entropies' error can be tenfold too, and isn't in the spread."}, "known_errors": ["Against measurements on small molecules, ωB97M-V missed three of our five marks. Its reaction enthalpies are off by 7 kJ/mol on average (8%) in 27 cases with no transition metal, which passed, and by 20 (24%) in 14 with one, which missed. Its 16 rates of abstraction are off threefold on average, which passed. Its 12 other rates are off twentyfold, and their changes between like cases by 106%, which missed. The worst are its only two of transition metals: Ti(NMe2)4 with NH3 is ten million times too slow, for no known reason, and Fe(CO)4 with H2, which changes spin, 20,000 times too fast. Its 20 activation energies are off by 7 kJ/mol (42%), which missed. In that order CCSD(T), which lacks that Ti case, is off by 6%, 16%, elevenfold, eightfold and 21%. Four more cases have no calculated rate. Nearly all the rates are of silanes and germanes, and none is of Mo, W, Ru, Rh or Ir, nor of an exchange between centres, a silylation, an addition to an oxo or a transfer of O.", "In 47 random cases with a rate, most of them small, a separate search from other random starts gave one over ten times higher in 1 (2%), by 300,000 times, and over ten times lower in 2.", "DFT refines only the potential's lowest saddle for a stage, unless that fails. "], "molecules": {"Ti(N(CH3)2)4": {"spin": "singlet", "reacting_bonds": ["Ti–N 1.90 Å, order 0.96"], "dipole_D": 0.0, "symmetry_number": 2}, "Si2H6": {"spin": "singlet", "reacting_bonds": ["Si–Si 2.33 Å, order 0.95"], "charges_e": ["Si +0.20"], "dipole_D": 0.0, "symmetry_number": 6}, "Ti(N(CH3)2)3(SiH3)": {"spin": "singlet", "reacting_bonds": ["Ti–Si 2.58 Å, order 0.87"], "dipole_D": 3.65, "symmetry_number": 3}, "SiH3N(CH3)2": {"spin": "singlet", "reacting_bonds": ["Si–N 1.72 Å, order 1.11"], "charges_e": ["Si +0.34"], "dipole_D": 1.06, "symmetry_number": 1}}, "reaction_enthalpy_at_298_K_kJ_mol": {"ωB97M-V": 26.0, "PW6B95-D3(BJ)": 27.6, "PBE0-D3(BJ)": 34.4, "r²SCAN-D4": 39.4, "range": "13.4 kJ/mol, 42% of their mean size", "signs": "agree"}, "of_which_zero_point_kJ_mol": 5.1, "reaction_entropy_at_298_K_J_mol_K": 14.8, "ωB97M-V_reaction_free_energy_at_1_bar_kJ_mol": {"100 °C": 20.2, "200 °C": 18.2, "300 °C": 16.1, "400 °C": 14.1}, "paths": [{"whole_spin": "singlet", "tries": 176, "path": "The lowest found. A lower one may exist.", "stages": [{"imaginary_mode_cm-1": "215i", "enthalpy_over_the_free_reactants_at_298_K_kJ_mol": {"ωB97M-V": 77.0, "PW6B95-D3(BJ)": 56.6, "PBE0-D3(BJ)": 73.5, "r²SCAN-D4": 81.4, "range": "24.8 kJ/mol, 34% of their mean size", "signs": "agree"}, "of_which_zero_point_kJ_mol": 19.1, "entropy_at_298_K_J_mol_K": -229.7, "parting": ["Ti–N 2.20 Å, order 0.37", "Si–Si 2.59 Å, order 0.58"], "forming": ["Ti–Si 2.82 Å, order 0.45", "Si–N 1.85 Å, order 0.74"], "other_bonds_between_the_two": ["Ti–Si 2.74 Å, order 0.27", "Ti–H 2.38 Å, order 0.12"], "charge_on_the_first_reactants_atoms_e": 0.15, "structure_Å": "Ti 0.00 0.00 0.00; C 1.28 -2.59 -0.65; H 0.82 -3.57 -0.45; H 0.96 -2.27 -1.65; H 2.38 -2.73 -0.67; N 0.89 -1.62 0.35; C 1.26 -2.05 1.69; H 0.96 -1.30 2.44; H 0.76 -3.00 1.95; H 2.35 -2.20 1.78; C -0.83 0.94 -2.84; H -0.90 0.33 -3.76; H -0.46 1.94 -3.14; H -1.85 1.06 -2.44; N 0.05 0.34 -1.87; C 1.43 0.31 -2.34; H 1.53 -0.33 -3.23; H 2.10 -0.08 -1.56; H 1.78 1.32 -2.60; C 2.10 1.39 1.64; H 2.19 0.38 2.05; H 1.86 2.08 2.48; H 3.10 1.69 1.27; N 1.11 1.45 0.59; C 1.02 2.78 0.02; H 0.61 3.51 0.75; H 0.36 2.78 -0.86; H 2.01 3.15 -0.30; C -1.82 -1.14 2.36; H -1.90 -1.96 1.64; H -1.11 -1.45 3.14; H -2.81 -1.00 2.84; N -1.36 0.10 1.73; C -1.03 1.08 2.77; H -1.87 1.21 3.47; H -0.80 2.05 2.31; H -0.14 0.75 3.33; Si -2.56 0.82 0.51; H -1.61 1.75 -0.17; H -3.28 1.63 1.56; H -3.74 0.63 -0.41; Si -2.31 -1.35 -0.88; H -3.48 -1.92 -0.14; H -1.44 -2.55 -1.11; H -2.86 -0.96 -2.21"}]}], "rates": {"°C": [100, 200, 300, 400], "log10_rate_constant_cm3_per_molecule_and_s": {"ωB97M-V": [-29.0, -26.4, -24.6, -23.3], "PW6B95-D3(BJ)": [-26.2, -24.1, -22.7, -21.7], "PBE0-D3(BJ)": [-28.5, -26.0, -24.3, -23.0], "r²SCAN-D4": [-29.6, -26.9, -25.0, -23.6], "range": [3.4, 2.8, 2.3, 1.9]}, "ωB97M-V_log10_chance_per_collision": [-19.5, -16.9, -15.2, -13.9], "ωB97M-V_limited_at_300_°C_by": "a saddle", "ωB97M-V_tunnelling_factor_at_the_highest_saddle": [1.0, 1.0, 1.0, 1.0]}, "doubts": ["Some of these results are doubtful; see the notes after them."], "notes_on_the_results": {"doubts": ["On the potential the singlet saddle's descent towards the reactants stops in a strained form, about 34 kJ/mol over them. The way between the two wasn't sought, so the barrier may be higher."]}, "run_times": ["search over shapes, conformers and spins, with the learned potential OrbMol-v2, 2 runs (32 to 37 atoms): 111 to 112 s each on 16 vCPUs (AMD EPYC, Intel Xeon).", "ωB97X-D3(BJ) relaxations and vibrations, and single points in four functionals, in PySCF, 2 runs (32 to 37 atoms): 2,626 to 5,897 s each on 16 vCPUs (AMD EPYC, Intel Xeon).", "search over shapes, conformers and spins, with the learned potential OrbMol-v2, 2 runs (8 to 13 atoms): 16 to 20 s each on 4 vCPUs (AMD EPYC, Intel Xeon).", "ωB97X-D3(BJ) relaxations and vibrations, and single points in four functionals, in PySCF, 2 runs (8 to 13 atoms): 60 to 245 s each on 4 vCPUs (AMD EPYC).", "search for a reaction's path, with the learned potential OrbMol-v2 (45 atoms): 4,442 s on 16 vCPUs (AMD EPYC).", "ωB97X-D3(BJ) saddle search and vibrations, and single points in four functionals, in PySCF (45 atoms): 10,996 s on 32 vCPUs (Intel Xeon).", "search for a reaction's path, with the learned potential OrbMol-v2 (45 atoms): 2,685 s on 32 vCPUs (Intel Xeon)."]}